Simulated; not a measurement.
{"material": "I-42d MgSiAs₂(101) on R-3m CuFeO₂(01-12)", "family": "junctions of semiconductors and insulators", "design": {"substrate": "CuFeO2", "film": "MgSiAs2", "fit": 1}, "method": "One abrupt interface between two stoichiometric slabs in vacuum, at 0 K, with the film strained to the substrate. Indices are on the axes of each space group's standard setting. Each crystal was relaxed beforehand in r²SCAN+rVV10 in VASP. The learned potential PET-MAD ranked its faces and endings, and with D3 chose the arrangement, and but for magnetic metals and some other magnets set the film's thinning and inner displacements and each slab's far face, which DFT holds as they are. r²SCAN+rVV10 in our DFT code (PAW, 480 eV, dipole correction) relaxed up to 6 Å on each side of the interface, and the same atoms of each slab alone, for up to three pairs of endings. The values are those of the pair with the highest work of separation less the cost of its two cuts, which is the potential's less what the bare slabs gain in DFT. Band edges are those of the unstrained bulk crystals in HSE06, plus any spin–orbit shift from r²SCAN in VASP, lined up by the atoms' potentials in each slab's middle, and followed to the interface along any field there.", "check_against_measurements": {"summary": "The valence offsets were compared with published measurements on 103 pairs, whatever face was measured, and the conduction offsets on 40, many of them derived from measured gaps. They were 0.91 and 0.93 eV off (root mean square). Half of the valence offsets were within 0.38 eV, but 19 missed by over 1 eV, and the worst by 3.9 eV. Sorted afterwards, those with a face that is said to be made neutral by a partly filled plane, or with a warning of a field, did no better than predicting no change, and those with a gap of over 6 eV were about 1.2 eV off. The work and the dipole are unchecked. About a fifth of the library was added after this comparison: most of its magnets, ordered alloys and semimetals, every crystal of over 24 atoms, and those with Pr, Nd or a noble gas.", "properties": {"valence offset": {"bar": "missed, with a mean error in a change of 0.92 eV, against a bar of 0.35 and 1.76 for predicting no change", "least_change_taken_as_resolved": "0.95 eV"}, "conduction offset": {"bar": "missed, with a mean error in a change of 0.70 eV, against a bar of 0.35 and 1.42 for predicting no change", "least_change_taken_as_resolved": "0.95 eV"}}}, "known_limit": "Our DFT code often warns that a k-mesh, which is shifted off Γ, lacks the crystal's symmetry. For 107 bulk crystals with that warning, the HSE06 gaps were within 0.1 eV of VASP's. Its effect on the slabs is untested.", "warnings": ["HSE06 can miss a magnet's gap by over 1 eV. It makes those of iron(III)'s and chromium(III)'s oxides too wide, and those of manganese(II)'s compounds too narrow.", "Nothing tests how far the two crystals would react in time, or whether this interface could be grown. Other faces, endings or oxygen contents can give very different values."], "caution": "Some of these results are doubtful; see the notes after them.", "substrate": {"formula": "CuFeO2", "space_group": "R-3m", "lattice_lengths_A": [3.002, 3.002, 17.233], "face": "(01-12)", "cells_in_the_ending": 1, "outer_planes_before_relaxing": "O₂, Cu₂Fe₂ at 0.5 Å, O₂ at 1.1 Å, O₂ at 2.5 Å", "on_the_relaxed_bare_face": "each element's outermost atom lies at a depth of 0.0 Å for O, 0.5 Å for Fe and 0.6 Å for Cu", "hse06_gap_eV": 1.72, "r2scan_rvv10_gap_without_spin_orbit_coupling_eV": 0.54, "spin_orbit_coupling_included": false, "bare_ionisation_energy_eV": 5.77, "bare_electron_affinity_eV": 4.06}, "film": {"formula": "MgSiAs2", "space_group": "I-42d", "lattice_lengths_A": [5.901, 5.901, 10.67], "face": "(101)", "cells_in_the_ending": 2, "outer_planes_before_relaxing": "As, Mg₂ at 0.6 Å, As₂ at 1.5 Å, Si₂ at 1.9 Å", "on_the_relaxed_bare_face": "each element's outermost atom lies at a depth of 0.0 Å for As, 0.8 Å for Mg and 1.6 Å for Si", "note": "The lattice lengths are the unstrained crystal's, and the bare levels the strained film's.", "hse06_gap_eV": 1.76, "r2scan_rvv10_gap_without_spin_orbit_coupling_eV": 1.47, "spin_orbit_coupling_included": true, "bare_ionisation_energy_eV": 4.98, "bare_electron_affinity_eV": 3.22}, "fit": "2 cells of MgSiAs₂(101) on 2 of CuFeO₂(01-12), with [010] along [2-1-10], in 72.0 Å² and 224 atoms; the film is strained by +1.7% and −1.6% in the plane and −0.2% along its normal", "values": {"valence_offset_eV": 0.48, "conduction_offset_eV": 0.52, "work_of_separation_J_per_m2": 1.12, "shortest_distance_across_A": 1.94, "interface_dipole_eV": -0.31, "alignment": "staggered (type II), with the lower conduction edge in CuFeO₂ and the higher valence edge in MgSiAs₂"}, "standard_errors": {}, "definitions": {"valence_offset_eV": "The film's valence edge less the substrate's.", "conduction_offset_eV": "The film's conduction edge less the substrate's.", "work_of_separation_J_per_m2": "The energy to part the interface into two relaxed slabs, with the film still strained.", "shortest_distance_across_A": "The shortest distance between an atom of the substrate and one of the film.", "interface_dipole_eV": "How far joining raises the film's levels against the substrate's, from where a common vacuum level puts them."}, "search": ["the learned potential PET-MAD, with D3's dispersion, relaxed 32 placings of 2 pairs of endings, and has a work of separation of 1.09 J/m² for this one", "CuFeO₂ ends, before relaxing and in one cell of its face, in O₂, Cu₂Fe₂ at 0.5 Å, O₂ at 1.1 Å, O₂ at 2.5 Å", "MgSiAs₂(101) is made neutral by a partly filled outer plane, and ends, before relaxing and in 2 cells of its face, in As, Mg₂ at 0.6 Å, As₂ at 1.5 Å, Si₂ at 1.9 Å", "the potential has no spin, and was given Ga in place of Fe"], "other_endings": ["in the same DFT with MgSiAs₂ ending in Mg, As at 0.6 Å, Mg at 1.3 Å, As₂ at 2.1 Å, which ranks 0.11 J/m² behind: valence offset +0.24 eV, conduction offset +0.28 eV, dipole −0.22 eV and work of separation 0.88 J/m², with a bare ionisation energy of 5.31 eV for MgSiAs₂ and Mg–O nearest across (its joined cell's furthest atom, of Mg, moved 1.52 Å; less sure, for next to no gap in the joined cell, a rearranged joined cell and a rearranged bare slab)"], "bonding": "shortest distance across 1.94 Å (Mg–O, the film's atom first); contacts within 1.17 times their covalent radii and 0.7 Å of both atoms' shortest: Mg–O 2.8 per nm² at 1.94–1.96 Å, As–Cu 2.8 per nm² at 2.56–2.70 Å, As–Fe 4.2 per nm² at 2.68–2.92 Å", "magnetism": ["bulk CuFeO₂ is antiferromagnetic, with 4.1 µB on Fe, which came lowest from 4 collinear starts in VASP's r²SCAN before it was relaxed, though another nearly ties with it; longer and non-collinear orders weren't tried, and the real crystal's may differ", "in our DFT code's spheres, which differ from VASP's, its magnetic atoms nearest the interface have 3.7 to 3.8 µB on Fe, against 3.7 µB on Fe at the bare face; inside the slab they have 3.9 µB on Fe", "CuFeO₂'s cells are counted as magnetic ones, and its slab's moments needn't cancel", "CuFeO₂'s edges leave out spin–orbit coupling", "with spins started as in the bulk, the joined cell has 0.0 µB, and its parts 0.0"], "moments_of_the_structures_atoms_bohr_magnetons": [-0.3, 0.3, -0.01, 3.73, 0.01, -3.73, -0.28, 0.28, -0.33, 0.33, 0.01, 3.88, -0.01, -3.88, -0.3, 0.3, -0.3, 0.3, -0.0, 3.86, 0.0, -3.86, -0.29, 0.29, -0.29, 0.29, -0.0, 3.9, 0.0, -3.9, -0.3, 0.3, -0.3, 0.3, -0.0, 3.9, 0.0, -3.9, -0.3, 0.3, -0.3, 0.3, -0.0, 3.9, 0.0, -3.9, -0.29, 0.3, -0.29, 0.29, 0.0, 3.89, 0.0, -3.89, -0.3, 0.3, -0.29, 0.28, -0.01, 3.88, 0.01, -3.88, -0.31, 0.32, -0.23, 0.28, 0.01, 3.76, 0.0, -3.72, -0.18, 0.27, -0.3, 0.3, -0.01, 3.73, 0.01, -3.73, -0.28, 0.28, -0.33, 0.33, 0.01, 3.88, -0.01, -3.88, -0.3, 0.3, -0.3, 0.3, -0.0, 3.86, 0.0, -3.86, -0.29, 0.29, -0.29, 0.29, -0.0, 3.9, 0.0, -3.9, -0.3, 0.3, -0.3, 0.3, -0.0, 3.9, 0.0, -3.9, -0.3, 0.3, -0.3, 0.3, -0.0, 3.9, 0.0, -3.9, -0.3, 0.3, -0.29, 0.29, -0.0, 3.89, 0.0, -3.9, -0.29, 0.3, -0.29, 0.29, -0.0, 3.87, 0.01, -3.85, -0.3, 0.3, -0.29, 0.28, 0.0, 3.74, -0.01, -3.72, -0.31, 0.19, 0.0, -0.0, 0.0, -0.0, 0.0, 0.0, 0.0, 0.0, 0.0, -0.0, 0.0, 0.0, 0.0, 0.0, 0.0, -0.0, 0.0, 0.0, -0.0, 0.0, 0.0, 0.0, -0.0, 0.0, 0.0, -0.0, 0.0, 0.0, -0.0, -0.0, 0.0, 0.0, -0.0, 0.0, -0.0, 0.0, 0.0, 0.0, -0.0, 0.0, -0.0, 0.0, -0.0, 0.0, 0.0, -0.0, 0.0, 0.0, 0.0, 0.0, -0.0, -0.0, 0.0, -0.0, 0.0, 0.0, 0.0, -0.0, 0.0, 0.0, 0.0, 0.0, -0.0, -0.0, 0.01, 0.0, -0.0, 0.01, -0.01, 0.01, -0.01, -0.0, -0.0, 0.0, -0.01, 0.05, -0.03, -0.0, -0.0, -0.05], "structure": {"cell_A": [[6.003, 0.0, 0.0], [0.0, 12.0, 0.0], [0.0, 0.0, 60.48]], "symbols": "O O Cu Fe Cu Fe O O O O Cu Fe Cu Fe O O O O Cu Fe Cu Fe O O O O Cu Fe Cu Fe O O O O Cu Fe Cu Fe O O O O Cu Fe Cu Fe O O O O Cu Fe Cu Fe O O O O Cu Fe Cu Fe O O O O Cu Fe Cu Fe O O O O Cu Fe Cu Fe O O O O Cu Fe Cu Fe O O O O Cu Fe Cu Fe O O O O Cu Fe Cu Fe O O O O Cu Fe Cu Fe O O O O Cu Fe Cu Fe O O O O Cu Fe Cu Fe O O O O Cu Fe Cu Fe O O O O Cu Fe Cu Fe O O As Mg Mg As As Si Si As As Si Si As As Mg Mg As As Mg Mg As As Si Si As As Si Si As As Mg Mg As As Mg Mg As As Si Si As As Si Si As As Mg Mg As As Mg Mg As As Si Si As As Si Si As As Mg Mg As As Mg Mg As As Si Si As As Si Si As As Mg Mg As", "substrate_atoms": 144, "positions_from_the_learned_potential_A": [[1.5, 4.73, 6.69], [1.5, 10.73, 6.69], [1.5, 8.95, 7.25], [3.0, 11.74, 7.26], [1.5, 2.95, 7.25], [3.0, 5.74, 7.26], [1.5, 7.11, 7.62], [1.5, 1.11, 7.62], [3.0, 5.5, 9.17], [3.0, 11.5, 9.17], [3.0, 9.72, 9.66], [1.5, 0.74, 9.59], [3.0, 3.72, 9.66], [1.5, 6.73, 9.59], [3.0, 7.93, 10.13], [3.0, 1.93, 10.13], [1.5, 6.24, 11.52], [1.5, 0.24, 11.52], [1.5, 10.49, 12.04], [3.0, 1.5, 12.04], [1.5, 4.49, 12.04], [3.0, 7.49, 12.04], [1.5, 8.75, 12.57], [1.5, 2.75, 12.57], [3.0, 6.99, 14.01], [3.0, 0.99, 14.01], [3.0, 11.25, 14.53], [1.5, 2.25, 14.53], [3.0, 5.25, 14.53], [1.5, 8.25, 14.53], [3.0, 9.5, 15.06], [3.0, 3.5, 15.06], [1.5, 7.74, 16.49], [1.5, 1.74, 16.49], [1.5, 12.0, 17.02], [3.0, 3.0, 17.02], [1.5, 6.0, 17.02], [3.0, 9.0, 17.02], [1.5, 10.25, 17.55], [1.5, 4.25, 17.55], [3.0, 8.49, 18.98], [3.0, 2.49, 18.98], [3.0, 0.75, 19.51], [1.5, 3.75, 19.51], [3.0, 6.75, 19.51], [1.5, 9.75, 19.51], [3.0, 11.0, 20.04], [3.0, 5.0, 20.04], [1.5, 9.24, 21.47], [1.5, 3.24, 21.47], [1.5, 1.5, 22.0], [3.0, 4.5, 22.0], [1.5, 7.5, 22.0], [3.0, 10.5, 22.0], [1.5, 11.7, 22.49], [1.49, 5.7, 22.5], [3.0, 10.04, 23.89], [3.0, 4.05, 23.92], [2.98, 2.26, 24.38], [1.48, 5.26, 24.42], [3.03, 8.26, 24.36], [1.5, 11.25, 24.43], [3.0, 0.49, 24.88], [3.0, 6.47, 24.85], [1.59, 10.82, 26.36], [1.53, 4.8, 26.36], [1.52, 2.97, 26.68], [0.02, 6.02, 26.95], [1.46, 9.03, 26.92], [6.0, 0.03, 26.95], [1.53, 1.24, 27.39], [1.5, 7.21, 27.31], [4.5, 4.73, 6.69], [4.5, 10.73, 6.69], [4.5, 8.95, 7.25], [6.0, 11.74, 7.26], [4.5, 2.95, 7.25], [6.0, 5.74, 7.26], [4.5, 7.11, 7.62], [4.5, 1.11, 7.62], [0.0, 5.5, 9.17], [0.0, 11.5, 9.17], [0.0, 9.72, 9.66], [4.5, 0.74, 9.59], [0.0, 3.72, 9.66], [4.5, 6.73, 9.59], [0.0, 7.93, 10.13], [0.0, 1.93, 10.13], [4.5, 6.24, 11.52], [4.5, 0.24, 11.52], [4.5, 10.49, 12.04], [6.0, 1.5, 12.04], [4.5, 4.49, 12.04], [6.0, 7.49, 12.04], [4.5, 8.75, 12.57], [4.5, 2.75, 12.57], [6.0, 6.99, 14.01], [6.0, 0.99, 14.01], [6.0, 11.25, 14.53], [4.5, 2.25, 14.53], [6.0, 5.25, 14.53], [4.5, 8.25, 14.53], [6.0, 9.5, 15.06], [6.0, 3.5, 15.06], [4.5, 7.74, 16.49], [4.5, 1.74, 16.49], [4.5, 12.0, 17.02], [6.0, 3.0, 17.02], [4.5, 6.0, 17.02], [6.0, 9.0, 17.02], [4.5, 10.25, 17.55], [4.5, 4.25, 17.55], [6.0, 8.49, 18.98], [6.0, 2.49, 18.98], [6.0, 0.75, 19.51], [4.5, 3.75, 19.51], [6.0, 6.75, 19.51], [4.5, 9.75, 19.51], [6.0, 11.0, 20.04], [6.0, 5.0, 20.04], [4.5, 9.24, 21.47], [4.5, 3.24, 21.47], [4.5, 1.5, 22.0], [6.0, 4.5, 22.0], [4.5, 7.5, 22.0], [6.0, 10.5, 22.0], [4.51, 11.71, 22.49], [4.51, 5.7, 22.5], [0.01, 10.02, 23.91], [6.0, 4.02, 23.93], [0.03, 2.23, 24.44], [4.51, 5.23, 24.45], [5.97, 8.23, 24.41], [4.51, 11.29, 24.41], [0.03, 0.45, 24.96], [5.98, 6.44, 24.96], [4.44, 10.8, 26.27], [4.46, 4.81, 26.43], [4.47, 2.99, 26.95], [2.96, 6.15, 26.73], [4.47, 8.97, 26.6], [3.05, 0.11, 26.81], [4.53, 1.18, 27.34], [4.43, 7.22, 27.3], [2.41, 0.35, 53.79], [1.78, 2.81, 52.96], [5.37, 8.49, 52.67], [3.02, 5.14, 52.79], [0.32, 11.13, 52.65], [1.38, 6.8, 52.21], [4.25, 0.6, 52.15], [5.52, 2.61, 51.65], [2.89, 8.56, 51.47], [4.35, 4.53, 50.89], [1.62, 10.45, 50.75], [6.0, 6.14, 50.33], [3.0, 0.25, 50.2], [4.5, 8.08, 49.43], [1.3, 2.22, 49.59], [3.17, 3.99, 48.88], [0.22, 9.97, 48.89], [1.46, 5.84, 48.2], [4.46, 11.84, 48.2], [2.97, 7.79, 47.37], [5.97, 1.79, 47.37], [1.46, 9.54, 46.91], [4.46, 3.54, 46.91], [5.75, 5.4, 46.27], [2.75, 11.4, 46.27], [4.47, 7.25, 45.62], [1.46, 1.25, 45.62], [5.97, 9.01, 45.17], [2.97, 3.01, 45.17], [4.46, 10.96, 44.34], [1.46, 4.96, 44.34], [3.2, 6.8, 43.69], [0.19, 0.8, 43.69], [1.46, 8.65, 43.05], [4.46, 2.65, 43.05], [2.97, 10.6, 42.22], [5.97, 4.6, 42.22], [1.46, 0.35, 41.76], [4.46, 6.35, 41.76], [5.75, 8.21, 41.12], [2.75, 2.21, 41.12], [4.47, 10.07, 40.47], [1.46, 4.07, 40.47], [5.97, 11.82, 40.01], [2.97, 5.82, 40.01], [4.46, 1.78, 39.18], [1.46, 7.78, 39.18], [3.2, 9.62, 38.54], [0.19, 3.62, 38.54], [1.46, 11.46, 37.89], [4.46, 5.46, 37.89], [2.97, 1.41, 37.06], [5.97, 7.41, 37.06], [1.46, 3.16, 36.6], [4.46, 9.16, 36.6], [5.75, 11.02, 35.96], [2.75, 5.02, 35.96], [4.47, 0.88, 35.32], [1.46, 6.88, 35.32], [5.97, 2.63, 34.86], [2.97, 8.63, 34.86], [4.46, 4.59, 34.03], [1.46, 10.59, 34.03], [3.2, 0.47, 33.37], [0.19, 6.42, 33.35], [1.47, 2.35, 32.75], [4.39, 8.21, 32.71], [2.99, 4.28, 31.89], [5.94, 10.23, 32.05], [1.39, 5.91, 31.34], [4.58, 0.05, 31.47], [5.79, 1.95, 30.78], [2.62, 7.86, 30.76], [4.25, 3.59, 29.95], [1.49, 9.88, 30.33], [5.86, 5.38, 29.56], [3.13, 11.45, 29.71], [4.65, 7.7, 29.19], [1.98, 1.82, 29.25], [5.91, 10.0, 28.62]], "relaxed_positions_A": [[1.5, 4.73, 6.69], [1.5, 10.73, 6.69], [1.5, 8.95, 7.25], [3.0, 11.74, 7.26], [1.5, 2.95, 7.25], [3.0, 5.74, 7.26], [1.5, 7.11, 7.62], [1.5, 1.11, 7.62], [3.0, 5.5, 9.17], [3.0, 11.5, 9.17], [3.0, 9.72, 9.66], [1.5, 0.74, 9.59], [3.0, 3.72, 9.66], [1.5, 6.73, 9.59], [3.0, 7.93, 10.13], [3.0, 1.93, 10.13], [1.5, 6.24, 11.52], [1.5, 0.24, 11.52], [1.5, 10.49, 12.04], [3.0, 1.5, 12.04], [1.5, 4.49, 12.04], [3.0, 7.49, 12.04], [1.5, 8.75, 12.57], [1.5, 2.75, 12.57], [3.0, 6.99, 14.01], [3.0, 0.99, 14.01], [3.0, 11.25, 14.53], [1.5, 2.25, 14.53], [3.0, 5.25, 14.53], [1.5, 8.25, 14.53], [3.0, 9.5, 15.06], [3.0, 3.5, 15.06], [1.5, 7.74, 16.49], [1.5, 1.74, 16.49], [1.5, 12.0, 17.02], [3.0, 3.0, 17.02], [1.5, 6.0, 17.02], [3.0, 9.0, 17.02], [1.5, 10.25, 17.55], [1.5, 4.25, 17.55], [3.0, 8.49, 18.98], [3.0, 2.49, 18.98], [3.0, 0.75, 19.51], [1.5, 3.75, 19.51], [3.0, 6.75, 19.51], [1.5, 9.75, 19.51], [3.0, 11.0, 20.04], [3.0, 5.0, 20.04], [1.5, 9.24, 21.47], [1.5, 3.24, 21.47], [1.5, 1.5, 22.0], [3.0, 4.5, 22.0], [1.5, 7.5, 22.0], [3.0, 10.5, 22.0], [1.5, 11.76, 22.52], [1.49, 5.76, 22.5], [3.0, 10.01, 23.94], [2.99, 4.01, 23.95], [2.96, 2.26, 24.44], [1.46, 5.26, 24.45], [3.03, 8.26, 24.4], [1.5, 11.24, 24.49], [2.98, 0.53, 24.95], [2.99, 6.52, 24.91], [1.55, 10.79, 26.46], [1.52, 4.78, 26.43], [1.5, 2.98, 26.72], [0.01, 6.01, 27.01], [1.45, 9.04, 26.96], [5.99, 0.1, 26.99], [1.51, 1.29, 27.46], [1.45, 7.27, 27.37], [4.5, 4.73, 6.69], [4.5, 10.73, 6.69], [4.5, 8.95, 7.25], [6.0, 11.74, 7.26], [4.5, 2.95, 7.25], [6.0, 5.74, 7.26], [4.5, 7.11, 7.62], [4.5, 1.11, 7.62], [0.0, 5.5, 9.17], [0.0, 11.5, 9.17], [0.0, 9.72, 9.66], [4.5, 0.74, 9.59], [0.0, 3.72, 9.66], [4.5, 6.73, 9.59], [0.0, 7.93, 10.13], [0.0, 1.93, 10.13], [4.5, 6.24, 11.52], [4.5, 0.24, 11.52], [4.5, 10.49, 12.04], [6.0, 1.5, 12.04], [4.5, 4.49, 12.04], [6.0, 7.49, 12.04], [4.5, 8.75, 12.57], [4.5, 2.75, 12.57], [6.0, 6.99, 14.01], [6.0, 0.99, 14.01], [6.0, 11.25, 14.53], [4.5, 2.25, 14.53], [6.0, 5.25, 14.53], [4.5, 8.25, 14.53], [6.0, 9.5, 15.06], [6.0, 3.5, 15.06], [4.5, 7.74, 16.49], [4.5, 1.74, 16.49], [4.5, 12.0, 17.02], [6.0, 3.0, 17.02], [4.5, 6.0, 17.02], [6.0, 9.0, 17.02], [4.5, 10.25, 17.55], [4.5, 4.25, 17.55], [6.0, 8.49, 18.98], [6.0, 2.49, 18.98], [6.0, 0.75, 19.51], [4.5, 3.75, 19.51], [6.0, 6.75, 19.51], [4.5, 9.75, 19.51], [6.0, 11.0, 20.04], [6.0, 5.0, 20.04], [4.5, 9.24, 21.47], [4.5, 3.24, 21.47], [4.5, 1.5, 22.0], [6.0, 4.5, 22.0], [4.5, 7.5, 22.0], [6.0, 10.5, 22.0], [4.51, 11.76, 22.5], [4.5, 5.75, 22.52], [0.0, 9.98, 23.96], [6.0, 3.98, 23.96], [0.02, 2.24, 24.47], [4.51, 5.21, 24.51], [5.96, 8.23, 24.45], [4.51, 11.29, 24.45], [0.02, 0.5, 24.99], [5.97, 6.49, 24.98], [4.44, 10.78, 26.35], [4.45, 4.79, 26.51], [4.43, 3.03, 27.05], [2.94, 6.16, 26.81], [4.45, 8.98, 26.66], [3.05, 0.1, 26.9], [4.51, 1.25, 27.4], [4.43, 7.27, 27.36], [2.42, 0.35, 53.84], [1.79, 2.81, 53.01], [5.38, 8.49, 52.72], [3.04, 5.14, 52.83], [0.33, 11.13, 52.7], [1.39, 6.8, 52.25], [4.26, 0.6, 52.2], [5.53, 2.61, 51.7], [2.9, 8.57, 51.52], [4.36, 4.53, 50.94], [1.63, 10.45, 50.79], [6.01, 6.14, 50.37], [3.01, 0.26, 50.25], [4.51, 8.08, 49.48], [1.31, 2.22, 49.63], [3.18, 3.99, 48.93], [0.23, 9.97, 48.93], [1.47, 5.84, 48.25], [4.47, 11.84, 48.25], [2.98, 7.79, 47.42], [5.98, 1.79, 47.42], [1.47, 9.54, 46.96], [4.48, 3.54, 46.96], [5.76, 5.4, 46.32], [2.76, 11.4, 46.32], [4.48, 7.26, 45.67], [1.48, 1.26, 45.67], [5.98, 9.01, 45.21], [2.98, 3.01, 45.21], [4.47, 10.97, 44.38], [1.47, 4.97, 44.38], [3.21, 6.81, 43.74], [0.21, 0.81, 43.74], [1.47, 8.65, 43.09], [4.47, 2.65, 43.09], [2.98, 10.6, 42.26], [5.98, 4.6, 42.26], [1.47, 0.35, 41.8], [4.48, 6.35, 41.8], [5.76, 8.21, 41.16], [2.76, 2.21, 41.16], [4.48, 10.07, 40.52], [1.48, 4.07, 40.52], [5.98, 11.82, 40.06], [2.98, 5.82, 40.06], [4.47, 1.78, 39.23], [1.47, 7.78, 39.23], [3.21, 9.62, 38.58], [0.21, 3.62, 38.58], [1.47, 11.46, 37.94], [4.47, 5.46, 37.94], [2.98, 1.42, 37.11], [5.98, 7.42, 37.11], [1.47, 3.17, 36.65], [4.48, 9.17, 36.65], [5.76, 11.02, 36.01], [2.76, 5.02, 36.01], [4.48, 0.88, 35.36], [1.48, 6.88, 35.36], [5.98, 2.63, 34.9], [2.98, 8.63, 34.9], [4.47, 4.59, 34.08], [1.47, 10.59, 34.08], [3.22, 0.47, 33.39], [0.19, 6.42, 33.39], [1.48, 2.37, 32.81], [4.39, 8.21, 32.76], [3.01, 4.29, 31.93], [5.96, 10.23, 32.08], [1.4, 5.91, 31.41], [4.62, 0.06, 31.52], [5.83, 1.94, 30.82], [2.64, 7.83, 30.79], [4.28, 3.58, 30.0], [1.53, 9.86, 30.35], [5.94, 5.3, 29.6], [3.22, 11.41, 29.73], [4.7, 7.63, 29.24], [2.02, 1.85, 29.27], [5.86, 10.01, 28.72]], "largest_force_eV_per_A": 0.049}, "notes_on_the_results": {"warnings": ["Alone, the slab of MgSiAs₂ has states deep in its gap, as a face that isn't fully reconstructed does. Its bare levels, the dipole and the work may therefore be far from a real surface's, and so may the line-up where the crystals hardly bond."]}, "run_times": ["structure search with the learned potential PET-MAD and D3 (224 atoms): 595 s on 16 vCPUs (AMD EPYC).", "r²SCAN+rVV10 potentials and edges of a bulk crystal in our DFT code, 2 runs (8 atoms): 10 to 14 s each on 16 vCPUs (Intel Xeon).", "HSE06 band edges of a bulk crystal in our DFT code, 2 runs (8 atoms): 15 to 16 s each on 16 vCPUs (AMD EPYC).", "r²SCAN+rVV10 relaxation of a slab in our DFT code, 2 runs (224 atoms): 1,796 to 2,042 s each on 60 vCPUs (AMD EPYC, Intel Xeon).", "r²SCAN+rVV10 single point of a slab in our DFT code, 2 runs (224 atoms): 355 to 800 s each on 60 vCPUs (Intel Xeon).", "r²SCAN+rVV10 relaxation of a slab in our DFT code, 3 runs (80 to 144 atoms): 93 to 595 s each on 16 vCPUs (AMD EPYC).", "r²SCAN+rVV10 single point of a slab in our DFT code, 3 runs (80 to 144 atoms): 116 to 212 s each on 16 vCPUs (AMD EPYC, Intel Xeon)."]}